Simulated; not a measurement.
{"formula": "CsAtF2", "space_group": "R-3m", "property": "elastic stiffness", "method": {"name": "r²SCAN, from the stresses under strains of about 1% with the atoms relaxed, at 0 K", "program": "dft", "known_error": "In our tests of r²SCAN on semiconductors and insulators without moments, the bulk modulus was typically 6% from the measured one (167 crystals), and the shear modulus 4%, mostly too high (57)."}, "notes": ["The constants are the independent ones, in Voigt's notation, with x along a and y in the plane of a and b.", "The values leave out spin–orbit coupling.", "The remaining notes are on the crystal's structure and ground state.", "Nearly all the compounds of At from which the hull is built are copies of like elements' compounds, so a missing competing phase is likelier than usual.", "Spin–orbit coupling, left out unless a result names it, is strong in At. In our r²SCAN tests it raised four astatides' formation energies by 0.2 eV per At atom, lowered KAtF₄'s by as much, and narrowed the astatides' gaps by up to 0.9 eV.", "The gap of a halide in r²SCAN is typically 25 to 35% too narrow, by our tests.", "With spin–orbit coupling a gap in r²SCAN is usually too narrow, so it needn't be nearer the real one than the gap without."], "caution": "Some of these results are doubtful; see the notes after them.", "structure": {"cell": {"a": 4.901, "c": 19.593}, "sites": [["Cs", "3a", 0, 0, 0], ["At", "3b", 0, 0, 0.5], ["F", "6c", 0, 0, 0.3882]], "relaxed_in": "r²SCAN", "starting_structure": "a guess, made by putting other elements into another crystal's structure, with its cell estimated from like compounds, by learned potentials and a fit to DFT's volumes"}, "values": {"bulk_modulus_GPa": null, "shear_modulus_GPa": null, "young_modulus_GPa": null, "poisson_ratio": null, "elastically_stable": false, "elastic_constants_GPa": {"C11": 19.1, "C12": 10.5, "C13": 11.5, "C33": 17.8, "C44": -0.7, "C14": -0.2}, "density_g_per_cm3": 4.66}, "ground_state": {"method": "r²SCAN", "program": "dft", "energy_above_hull_meV_per_atom": 4, "magnetic_order": "none"}, "notes_on_the_results": {"notes": ["The crystal is mechanically unstable, and has no moduli: the strain ε₄ lowers its energy. That strain's stiffness is so near zero that a small error could reverse this."]}, "run_times": {"this_property": ["r²SCAN relaxation in a fixed cell for the elastic constants, 5 runs (4 atoms, 196 k-points): from 22 s (3 steps) to 69 s (5 steps) on 4 vCPUs (Intel Xeon), summing to 4.0 min."]}}